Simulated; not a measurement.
{"subject": "Segregation of Li to the Σ9 (114)[1-10] symmetric tilt boundary of Mo (bcc)", "series": ["Guests at the Σ9 (114)[1-10] symmetric tilt boundary of Mo (bcc), in which the guest changes", "Li at the grain boundaries of Mo (bcc), in which the boundary changes", "Li at the Σ9 (114)[1-10] symmetric tilt boundary of bcc metals, in which the host changes"], "method": "Plane-wave PAW r²SCAN, at a cutoff of 450 eV, with no spin–orbit coupling, zero-point energy or entropy. The periodic cell has 144 sites and one guest for every 0.84 nm² of the boundary, 8.9 Å from its images. Its size is fixed, and its second boundary, whose atoms are held, is 13.6 Å away. The learned potential PET-MAD proposed forms at the boundary from 25 starts. r²SCAN relaxed 6 of those forms, mostly the likeliest to be lowest. The perfect crystal, in a cell of 128 sites, was searched likewise. The starts had the guest both on sites and in holes, and an atom that it replaces goes to the perfect crystal. A guest beside a vacancy wasn't tried, and a large one may lie lower there. Relaxations ran to 0.015 eV/Å, looser than the program's default, on 5 k-points with a Gaussian smearing of 0.25 eV. Each energy is a single point on 24 k-points, at a smearing of 0.15 eV, with a search for lower electronic states, extrapolated to no smearing. In those the program solves a few k-points and interpolates to the rest, which isn't its default, and the search's trials take a coarser mesh. The other cells' meshes are about as dense. The other methods are such single points on r²SCAN's lowest structures, scaled to their own volume of Mo: PBEsol (300 eV, lengths × 0.9932) and RPBE (300 eV, lengths × 1.008). Neighbours are an element's atoms up to 1.25 times as far as its nearest. A segregation energy is a form's energy less that of the guest's lowest form in the perfect crystal, so a negative one means that the boundary binds it. Whether the guest would dissolve or precipitate isn't tested.", "known_errors": "In our tests on 14 cases in metals, twice the area moved the lowest segregation energy by 0.04 eV on average (6% of the mean size, and at most 0.20 eV), and the change in the work of separation by 0.05 eV on average (5% of the mean size, and at most 0.39 eV). Harder searches on other potentials found a form over 0.05 eV lower, in the bulk or at the boundary, in none of 40 random cases, and on the faces in 1 of 40.", "lab_check": "This sort missed its lab check, of segregation energies in metals. Differences between guests' enthalpies in one metal were off by 0.43 eV, or 139% of their measured size. The median of three of our higher-energy boundaries stood for a polycrystal. Ours is the lowest site's energy at 0 K, while a measurement is made hot, and averages over many sites.", "clean_boundary": {"method": "r²SCAN", "crystal": "bcc", "sigma": 9, "disorientation_deg": 38.94, "energy_J_m2": 2.092, "excess_volume_A": 0.28, "work_of_separation_J_m2": 4.62, "roomiest_hole_radius_A": 2.16, "roomiest_hole_radius_in_the_bulk_A": 1.76, "repeat_in_coincidence_cells": 1, "found_by": "A search of 4,079 trials on interatomic potentials, ranked by the learned PET-MAD, varied the grains' slide, the boundary's number of atoms and its repeat, at the crystal's composition. r²SCAN relaxed the lowest candidates, and this is the lowest of those that ended soundly, or the simplest that ties with it."}, "in_the_perfect_crystal": [{"form": "in place of Mo", "r²SCAN": {"site_without_the_guest": {"neighbours": "14 Mo at a mean 2.91 Å", "Voronoi_volume_A3": 15.6}, "guest_to_neighbours_A": {"Mo": [2.75, 2.75, 2.75, 2.75, 2.75, 2.75, 2.75, 2.75, 3.11, 3.11, 3.11, 3.11, 3.11, 3.11]}, "guest_Voronoi_volume_A3": 15.7, "largest_move_of_the_host_A": 0.04, "guest_Bader_charge_e": 0.83}}], "at_the_boundary": [{"form": "in place of Mo, 0.3 Å from the plane (the roomiest site)", "such_places_per_nm2": 4.75, "r²SCAN": {"site_without_the_guest": {"neighbours": "12 Mo at a mean 3.05 Å", "Voronoi_volume_A3": 19.3}, "guest_to_neighbours_A": {"Mo": [2.74, 2.92, 2.96, 3.03, 3.03, 3.06, 3.07, 3.08, 3.08, 3.14, 3.22, 3.34, 3.34, 3.41, 3.41]}, "guest_Voronoi_volume_A3": 19.8, "largest_move_of_the_host_A": 0.09, "guest_Bader_charge_e": 0.85, "segregation_energy_eV": -0.72}}, {"form": "in place of Mo, on the plane (the tightest site)", "such_places_per_nm2": 4.75, "r²SCAN": {"site_without_the_guest": {"neighbours": "11 Mo at a mean 2.78 Å", "Voronoi_volume_A3": 15.1}, "guest_to_neighbours_A": {"Mo": [2.54, 2.54, 2.63, 2.63, 2.63, 2.63, 2.63, 2.83, 2.85, 2.99, 2.99]}, "guest_Voronoi_volume_A3": 14.2, "largest_move_of_the_host_A": 0.43, "guest_Bader_charge_e": 0.8, "segregation_energy_eV": -0.42}}, {"form": "in place of Mo, 1.9 Å from the plane", "such_places_per_nm2": 4.75, "r²SCAN": {"site_without_the_guest": {"neighbours": "9 Mo at a mean 2.82 Å", "Voronoi_volume_A3": 16.7}, "guest_to_neighbours_A": {"Mo": [2.54, 2.66, 2.66, 2.73, 2.74, 2.83, 3.04, 3.04, 3.12]}, "guest_Voronoi_volume_A3": 17.1, "largest_move_of_the_host_A": 0.09, "guest_Bader_charge_e": 0.83, "segregation_energy_eV": -0.22}}, {"form": "in place of Mo, 2.1 Å from the plane", "such_places_per_nm2": 4.75, "r²SCAN": {"site_without_the_guest": {"neighbours": "13 Mo at a mean 2.90 Å", "Voronoi_volume_A3": 16.2}, "guest_to_neighbours_A": {"Mo": [2.56, 2.66, 2.68, 2.74, 2.74, 2.83, 3.05, 3.05, 3.13]}, "guest_Voronoi_volume_A3": 17.3, "largest_move_of_the_host_A": 0.49, "guest_Bader_charge_e": 0.83, "segregation_energy_eV": -0.2}}, {"form": "in place of Mo, 1.3 Å from the plane", "such_places_per_nm2": 4.75, "r²SCAN": {"site_without_the_guest": {"neighbours": "11 Mo at a mean 2.84 Å", "Voronoi_volume_A3": 16.3}, "guest_to_neighbours_A": {"Mo": [2.59, 2.67, 2.67, 2.68, 2.69, 2.69, 2.69, 2.9, 2.98, 3.08, 3.08]}, "guest_Voronoi_volume_A3": 15.5, "largest_move_of_the_host_A": 0.44, "guest_Bader_charge_e": 0.82, "segregation_energy_eV": -0.11}}, {"form": "in place of Mo, 3.4 Å from the plane", "such_places_per_nm2": 4.75, "r²SCAN": {"site_without_the_guest": {"neighbours": "13 Mo at a mean 2.88 Å", "Voronoi_volume_A3": 15.8}, "guest_to_neighbours_A": {"Mo": [2.69, 2.71, 2.73, 2.73, 2.74, 2.75, 2.77, 2.77, 3.08, 3.09, 3.09, 3.12, 3.12]}, "guest_Voronoi_volume_A3": 15.7, "largest_move_of_the_host_A": 0.5, "guest_Bader_charge_e": 0.83, "segregation_energy_eV": 0.24}}], "lowest_form": {"segregation_energy_eV": {"r²SCAN": -0.72, "PBEsol": -0.56, "RPBE": -0.61}, "agreement": "The methods agree on the sign. In r²SCAN, PBEsol and RPBE the boundary binds the guest. They span 0.16 eV, or 22% of the largest."}, "cohesion": {"method": "The cell is parted at the weakest cut that was found for the clean boundary (others may be as weak) by 13 Å of vacuum, with a dipole correction, and relaxed. The change in the work of separation is the guest's energy on the faces less that in its lowest form at the boundary (Rice and Wang's measure), so a positive one strengthens it and a negative one embrittles it. This is ideal brittle parting, with no plasticity, and it matters only as far as the guest gathers there. r²SCAN relaxed 3 of the potential's forms on the faces.", "lab_check": "This sort passed its lab check, of the sign of a guest's effect on cohesion in metals. Most of those measurements are loose, and the size of the change is unchecked.", "with_the_guest_in_its_lowest_form_on_or_just_under_either_face": {"form": "added, 1.2 Å beyond the outermost plane of a face", "r²SCAN": {"guest_to_neighbours_A": {"Mo": [2.84, 2.94, 2.95, 3.1, 3.13, 3.13, 3.37]}, "largest_move_of_the_host_A": 0.05, "guest_Bader_charge_e": 0.86, "change_in_work_function_eV": -0.18, "segregation_energy_eV": -2.26}, "change_in_work_of_separation_eV_per_guest": {"r²SCAN": -1.54, "PBEsol": -1.63, "RPBE": -1.33}, "at_this_coverage": {"r²SCAN": {"J_m2": -0.29, "percent_of_the_clean_work": -6.3}}, "agreement": "The methods agree on the sign. In r²SCAN, PBEsol and RPBE it lowers the work of separation of the boundary. They span 0.30 eV, or 18% of the largest."}, "with_the_guest_left_where_that_cut_finds_it": {"form": "in place of Mo, 0.2 Å beneath the outermost plane of a face", "r²SCAN": {"site_without_the_guest": {"neighbours": "8 Mo at a mean 2.81 Å"}, "guest_off_that_site_A": 0.38, "guest_to_neighbours_A": {"Mo": [2.86, 2.91, 2.91, 2.91, 2.97, 3.16, 3.16, 3.22, 3.22, 3.39]}, "largest_move_of_the_host_A": 0.49, "guest_Bader_charge_e": 0.85, "change_in_work_function_eV": -0.11, "segregation_energy_eV": -1.87}, "change_in_work_of_separation_eV_per_guest": {"r²SCAN": -1.15, "PBEsol": -1.22, "RPBE": -1.04}, "at_this_coverage": {"r²SCAN": {"J_m2": -0.22, "percent_of_the_clean_work": -4.7}}, "agreement": "The methods agree on the sign. In r²SCAN, PBEsol and RPBE it lowers the work of this parting, which isn't the easiest. They span 0.18 eV, or 15% of the largest."}}, "structure": {"about": "The lowest form at the boundary, relaxed in r²SCAN, in Å, from the guest outwards. The boundary is normal to z.", "cell": [[8.912, 0.0, 0.0], [0.0, 9.452, 0.0], [0.0, 0.0, 27.294]], "atoms": "Li 0.00 0.00 0.00; Mo 0.00 -2.74 0.02; Mo 0.00 2.55 1.41; Mo 0.00 2.64 -1.33; Mo -2.24 2.05 0.02; Mo 2.24 2.05 0.02; Mo -2.26 0.48 -2.02; Mo 2.26 0.48 -2.02; Mo 2.25 0.41 2.06; Mo -2.25 0.41 2.06; Mo 0.00 -1.57 -2.72; Mo 0.00 -1.64 2.77; Mo -2.23 -2.09 -1.34; Mo 2.24 -2.09 -1.34; Mo 2.23 -2.17 1.39; Mo -2.23 -2.17 1.39; Mo 0.00 1.04 -3.43; Mo 0.00 0.95 3.50; Mo 4.45 -0.09 0.15; Mo 0.00 -4.26 -1.99; Mo 2.23 3.07 2.80; Mo -2.23 3.07 2.80; Mo -2.23 3.16 -2.73; Mo 2.23 3.16 -2.73; Mo 0.00 -4.35 2.01; Mo -2.23 -1.02 -4.22; Mo 2.23 -1.02 -4.22; Mo 2.23 -1.11 4.28; Mo -2.23 -1.11 4.28; Mo 2.21 4.66 0.20; Mo -2.21 4.66 0.20; Mo -4.45 -2.72 0.01; Mo 4.46 2.58 1.39; Mo -4.46 2.66 -1.33; Mo -4.45 -1.58 -2.73; Mo 4.45 -1.66 2.79; Mo -2.23 -3.69 -3.43; Mo 2.23 -3.69 -3.43; Mo 2.22 -3.78 3.48; Mo -2.23 -3.78 3.48; Mo 0.00 3.61 4.29; Mo 0.00 3.70 -4.22; Mo 2.22 1.58 -4.94; Mo -2.23 1.58 -4.94; Mo 2.22 1.49 5.00; Mo -2.23 1.49 5.00; Mo -4.46 1.04 -3.41; Mo 0.00 -0.52 -5.69; Mo 4.45 0.95 3.47; Mo 0.00 -0.62 5.75; Mo 0.00 -3.14 -4.93; Mo 0.00 -3.24 4.98; Mo -4.46 -4.25 -2.01; Mo 4.45 -4.33 2.04; Mo 0.00 2.09 -6.40; Mo 0.00 2.00 6.46; Mo 4.45 3.61 4.28; Mo 4.46 3.70 -4.22; Mo 4.46 -0.52 -5.69; Mo -2.23 -2.63 -6.40; Mo 2.23 -2.63 -6.40; Mo 4.46 -0.62 5.74; Mo 2.23 -2.73 6.46; Mo -2.23 -2.73 6.46; Mo 4.46 -3.15 -4.94; Mo 2.22 4.11 5.75; Mo -2.23 4.11 5.75; Mo -2.23 4.21 -5.69; Mo 2.22 4.21 -5.69; Mo 4.45 -3.24 4.99; Mo -2.23 0.01 -7.19; Mo 2.23 0.01 -7.19; Mo 2.23 -0.08 7.26; Mo -2.23 -0.08 7.26; Mo 4.46 2.09 -6.39; Mo 4.45 2.00 6.45; Mo 0.00 -2.10 -7.90; Mo 0.00 -2.20 7.96; Mo 0.00 -4.71 -7.19; Mo 0.00 4.64 7.25; Mo -2.23 2.63 -7.90; Mo 2.23 2.63 -7.90; Mo 2.23 2.53 7.96; Mo -2.23 2.53 7.97; Mo 0.00 0.53 -8.67; Mo 0.00 0.42 8.71; Mo -4.45 -2.10 -7.90; Mo 4.45 -2.20 7.96; Mo -4.46 -4.71 -7.19; Mo 4.46 4.64 7.25; Mo -2.23 -1.59 -9.37; Mo 2.23 -1.59 -9.37; Mo -4.46 0.53 -8.67; Mo 4.45 0.42 8.71; Mo 2.23 -1.70 9.43; Mo -2.23 -1.70 9.43; Mo 0.00 3.13 -9.37; Mo -2.23 -4.19 -8.67; Mo 2.23 -4.19 -8.67; Mo 0.00 3.03 9.43; Mo 2.23 -4.30 8.71; Mo -2.23 -4.30 8.71; Mo -2.23 1.07 -10.16; Mo 2.23 1.07 -10.16; Mo -2.23 0.96 10.22; Mo 2.23 0.96 10.22; Mo 0.00 -3.66 -10.16; Mo -4.46 3.13 -9.37; Mo 4.45 3.03 9.43; Mo 0.00 -3.76 10.22; Mo 0.00 -1.06 -10.85; Mo 0.00 -1.16 10.93; Mo -2.23 3.67 -10.86; Mo 2.23 3.67 -10.86; Mo -4.46 -3.66 -10.16; Mo -2.23 3.56 10.93; Mo 2.23 3.56 10.93; Mo 0.00 1.53 11.64; Mo 0.00 1.63 -11.63; Mo 4.46 -3.76 10.22; Mo -4.46 -1.06 -10.86; Mo 4.46 -1.16 10.93; Mo -2.23 -3.10 -11.63; Mo 2.23 -3.10 -11.63; Mo 2.23 -3.19 11.64; Mo -2.23 -3.19 11.64; Mo 2.23 -0.53 -12.25; Mo -2.23 -0.53 -12.25; Mo 2.23 -0.64 12.31; Mo -2.23 -0.64 12.31; Mo 4.45 1.53 11.64; Mo 4.46 1.63 -11.63; Mo 0.00 4.20 -12.25; Mo 0.00 4.08 12.31; Mo 0.00 -0.02 -13.64; Mo 0.00 -2.65 -13.41; Mo 4.45 4.20 -12.25; Mo 4.45 4.08 12.31; Mo 2.23 2.07 -13.41; Mo -2.23 2.07 -13.41; Mo 4.45 -0.02 -13.64; Mo 4.45 -2.65 -13.41; Mo 2.23 4.70 -13.64; Mo -2.23 4.70 -13.64"}, "run_times": ["relaxations with the learned potential PET-MAD, which propose the guest's sites, 3 runs (128 to 144 atoms): 66 to 111 s each on 16 vCPUs (AMD EPYC).", "r²SCAN relaxation, 14 runs (128 to 144 atoms): 150 to 1,196 s each on 8 vCPUs (AMD EPYC, AMD EPYC 9755, Intel Xeon).", "r²SCAN single point, with a search for lower electronic states, in the DFT code, 8 runs (128 to 144 atoms): 340 to 1,634 s each on 16 vCPUs (AMD EPYC, AMD EPYC 9755, Intel Xeon).", "PBEsol stresses of the perfect crystal, for its lattice, in the DFT code (1 atoms): 5 s on 16 vCPUs (AMD EPYC).", "PBEsol single point, with a search for lower electronic states, in the DFT code, 3 runs (128 to 144 atoms): 144 to 545 s each on 16 vCPUs (AMD EPYC).", "RPBE stresses of the perfect crystal, for its lattice, in the DFT code (1 atoms): 4 s on 16 vCPUs (AMD EPYC).", "RPBE single point, with a search for lower electronic states, in the DFT code, 3 runs (128 to 144 atoms): 100 to 686 s each on 16 vCPUs (AMD EPYC).", "r²SCAN single point, with a search for lower electronic states, in the DFT code (144 atoms): 48 s on one H200.", "PBEsol single point, with a search for lower electronic states, in the DFT code, 4 runs (144 to 145 atoms): 23 to 35 s each on one H100.", "RPBE single point, with a search for lower electronic states, in the DFT code, 3 runs (144 to 145 atoms): 36 to 49 s each on one H100.", "RPBE single point, with a search for lower electronic states, in the DFT code (144 atoms): 27 s on one H200.", "r²SCAN relaxation (144 atoms): 19 s on one H200.", "r²SCAN relaxation, 5 runs (144 to 145 atoms): 20 to 25 s each on one H100.", "r²SCAN single point, with a search for lower electronic states, in the DFT code, 4 runs (144 to 145 atoms): 95 to 102 s each on one H100."]}